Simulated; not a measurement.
{"reaction": "WCp2 + H2S → WHCp2(SH)", "what": "Oxidative addition in the gas: the metal inserts into the S–H bond of H2S.", "abbreviations": {"Cp": "cyclopentadienyl, C5H5"}, "about": "One reaction of two uncharged molecules in the gas. The first is a precursor for atomic layer or chemical vapour deposition, a fragment of one or the product of its earlier exchanges, and the other a co-reactant, etchant, by-product or radical that it may meet. Such reactions run where doses overlap, and are only analogues of those on a surface. The reaction was listed by rule, so the same pair may react faster in another way, and its molecules may never have been made. Each is taken as a monomer, though some, such as BH3 and many of Al's, dimerise. Formulas show which atoms are joined, and no multiple bonds.", "method": {"program": "PySCF 2.15.1, in Gaussian basis sets with density fitting. Elements beyond Kr have scalar-relativistic core potentials, and lighter ones no relativity.", "search": "The learned potential OrbMol-v2 searched each molecule's shapes, conformers and spins. It sought the path from random guesses with the bonds half made, and by drawing the free molecules together, and followed each saddle down on both sides. Isomers of one complex are taken to interconvert freely.", "structures": "The lowest few forms of each molecule and the lowest path's saddles were relaxed in ωB97X-D3(BJ), in def2-TZVP with def2-SVP on C and H. So were that path's intermediates, and the reactants' complex and the deepest one where the potential binds them by over 34 kJ/mol, in one whole spin. That functional also gave the harmonic vibrations (by finite differences), the dipoles, the Mayer bond orders and the Hirshfeld charges, whose free atoms are spherical, spin-restricted Hartree–Fock ones.", "energies": "Single points on those structures in def2-TZVPD, with no counterpoise correction. ωB97M-V is the main method, and each molecule has the spin that is lowest in it. Open shells are unrestricted, and so is a singlet saddle, pair's complex or molecule with a partly filled d shell, where ωB97X-D3(BJ) finds that lower. Those states were tested for stability only in that functional, from which the others start. The d⁰ molecules of Cr, Ru and Os were tested too, unless a doubt says otherwise, but are taken as open shells only where all four functionals prefer that by 8 kJ/mol or more, since exact exchange favours it. Other singlet molecules are restricted and untested. r²SCAN has no exact exchange, and usually puts barriers too low. Spin–orbit coupling is left out, but for the levels of free O, OH and halogen atoms, which are from separate first-order PBE0 runs in our DFT code.", "thermal_terms": "Ideal gases at 1 bar, of rigid rotors with unscaled harmonic vibrations, each in one conformer. The entropy of modes under about 100 cm⁻¹ is damped by Grimme's formula. All the methods share these terms.", "rates": "Transition-state theory from the free reactants over each saddle, with Eckart's tunnelling. That is in series with their meeting, as hard spheres 5 Å across, and with the products' parting, by detailed balance with such a meeting (or for a single product, with its falling apart at kT/h). They're forward rates, in the limit of high pressure, with any complex in a steady state. An error of 10 kJ/mol changes one eightfold at 300 °C. The shared entropies' error can be tenfold too, and isn't in the spread."}, "known_errors": ["Against measurements on small molecules, ωB97M-V missed three of our five marks. Its reaction enthalpies are off by 7 kJ/mol on average (8%) in 27 cases with no transition metal, which passed, and by 20 (24%) in 14 with one, which missed. Its 16 rates of abstraction are off threefold on average, which passed. Its 12 other rates are off twentyfold, and their changes between like cases by 106%, which missed. The worst are its only two of transition metals: Ti(NMe2)4 with NH3 is ten million times too slow, for no known reason, and Fe(CO)4 with H2, which changes spin, 20,000 times too fast. Its 20 activation energies are off by 7 kJ/mol (42%), which missed. In that order CCSD(T), which lacks that Ti case, is off by 6%, 16%, elevenfold, eightfold and 21%. Four more cases have no calculated rate. Nearly all the rates are of silanes and germanes, and none is of Mo, W, Ru, Rh or Ir, nor of an exchange between centres, a silylation, an addition to an oxo or a transfer of O.", "DFT refines only the potential's lowest saddle for a stage, unless that fails. "], "molecules": {"WCp2": {"spin": "triplet", "other_spins_over_it_kJ_mol": {"singlet, as one determinant that mixes spins (⟨S²⟩ is 0.99 in ωB97M-V), so the pure spin's gap can be twice this": {"ωB97M-V": 17.7, "PW6B95-D3(BJ)": 16.2, "PBE0-D3(BJ)": 18.0, "r²SCAN-D4": 18.8}}, "charges_e": ["W +0.20"], "dipole_D": 0.37, "symmetry_number": 10}, "H2S": {"spin": "singlet", "reacting_bonds": ["S–H 1.34 Å, order 0.99"], "charges_e": ["S -0.13"], "dipole_D": 1.16, "symmetry_number": 2}, "WHCp2(SH)": {"spin": "singlet", "reacting_bonds": ["W–S 2.46 Å, order 1.00", "W–H 1.69 Å, order 0.89"], "charges_e": ["W +0.25"], "dipole_D": 4.16, "symmetry_number": 1}}, "the_parted_bond_in_the_product": "S–H 2.77 Å, order 0.00", "reaction_enthalpy_at_298_K_kJ_mol": {"ωB97M-V": -187.1, "PW6B95-D3(BJ)": -201.3, "PBE0-D3(BJ)": -195.8, "r²SCAN-D4": -194.0, "signs": "agree"}, "of_which_zero_point_kJ_mol": 17.9, "reaction_entropy_at_298_K_J_mol_K": -171.7, "ωB97M-V_reaction_free_energy_at_1_bar_kJ_mol": {"100 °C": -123.3, "200 °C": -106.5, "300 °C": -89.9, "400 °C": -73.4}, "paths": [{"whole_spin": "singlet", "tries": 88, "path": "The lowest found, which DFT didn't confirm whole, so it has no rate. A lower one may exist.", "stages": [{"no_saddle_in_DFT": "On the potential the free reactants can fall together into the product with no barrier. ωB97X-D3(BJ) single points at 23 places on that approach, from +29 to -226 kJ/mol over those molecules in their lowest spins, rise by 31 kJ/mol, so there may be a barrier of up to about that, but a search from their top found no saddle of this reaction."}]}, {"whole_spin": "triplet", "tries": 160, "path": "The lowest found. A lower one may exist.", "stages": [{"imaginary_mode_cm-1": "624i", "enthalpy_over_the_free_reactants_at_298_K_kJ_mol": {"ωB97M-V": 37.7, "PW6B95-D3(BJ)": 20.9, "PBE0-D3(BJ)": 17.2, "r²SCAN-D4": 8.2, "range": "29.5 kJ/mol, 140% of their mean size", "signs": "agree"}, "of_which_zero_point_kJ_mol": 1.3, "entropy_at_298_K_J_mol_K": -135.8, "parting": ["S–H 1.81 Å, order 0.33"], "forming": ["W–S 3.26 Å, order 0.29", "W–H 1.79 Å, order 0.59"], "charge_on_the_first_reactants_atoms_e": 0.24, "spin_on_them": 1.45, "structure_Å": "W 0.00 0.00 0.00; C -0.15 -2.09 0.89; H 0.72 -2.72 1.08; C -0.72 -1.12 1.79; H -0.38 -0.89 2.79; C -1.88 -0.55 1.14; H -2.55 0.19 1.55; C -2.02 -1.19 -0.14; H -2.78 -0.98 -0.88; C -0.96 -2.12 -0.28; H -0.77 -2.74 -1.16; C 1.96 1.15 0.10; H 2.93 0.67 0.24; C 1.39 1.49 -1.17; H 1.82 1.25 -2.13; C 0.15 2.14 -0.95; H -0.53 2.50 -1.72; C -0.07 2.21 0.46; H -0.92 2.68 0.95; C 1.06 1.61 1.12; H 1.23 1.56 2.19; S 2.07 -1.78 -1.79; H 1.60 -1.75 -3.05; H 0.60 -0.76 -1.50"}]}], "doubts": ["A single product has to lose its energy in collisions, so at a reactor's low pressure the rate can be far lower, or the product may fall apart in another way.", "The singlet path has no rate, and may lie lower, so the real rate may be far higher than the one given.", "An open 5d shell has strong spin–orbit coupling, which is left out, and can move these energies by tens of kJ/mol.", "Some of these results are doubtful; see the notes after them."], "notes_on_the_results": {"doubts": ["On the potential the triplet saddle's descent towards the products stops in a strained form, about 59 kJ/mol over them. The way between the two wasn't sought, so the barrier may be higher.", "The rate is the triplet path's, which the products in their lowest spins can reach only by a change of spin. That crossing wasn't calculated, and can make it far slower, unless they can first form in that spin at little cost."]}, "run_times": ["search over shapes, conformers and spins, with the learned potential OrbMol-v2, 3 runs (3 to 24 atoms): 6 to 312 s each on 4 vCPUs (AMD EPYC, Intel Xeon).", "ωB97X-D3(BJ) relaxations and vibrations, and single points in four functionals, in PySCF, 2 runs (21 to 24 atoms): 5,001 to 9,903 s each on 8 vCPUs (AMD EPYC, Intel Xeon).", "ωB97X-D3(BJ) relaxations and vibrations, and single points in four functionals, in PySCF (3 atoms): 7 s on 4 vCPUs (Intel Xeon).", "search for a reaction's path, with the learned potential OrbMol-v2, 3 runs (24 atoms): 1,081 to 1,306 s each on 16 vCPUs (AMD EPYC).", "ωB97X-D3(BJ) single points along a path, and a saddle search from its top, in PySCF (24 atoms): 14,391 s on 8 vCPUs (AMD EPYC).", "ωB97X-D3(BJ) saddle search and vibrations, and single points in four functionals, in PySCF (24 atoms): 6,306 s on 8 vCPUs (AMD EPYC)."]}